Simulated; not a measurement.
{"title": "Ordered monolayers of R–OH (R = dodecyl) on bare β-Ga₂O₃(010), rebuilt into ridges", "method": "Plane-wave PAW DFT in VASP 6.6.1, at 0 K with no vibrations. rev-vdW-DF2 relaxed the structures, and r²SCAN+rVV10, optB88-vdW and BEEF-vdW are single points on those. The three vdW-DFs use VASP's recommended PAW datasets at 500 eV, and r²SCAN+rVV10 harder ones at 600 eV. The single points have real-space projectors, a dipole correction and on a metal a finer mesh of k-points than the relaxations. Smearing is Gaussian, of 0.15 eV on a metal and otherwise 0.03, and energies are extrapolated to none. At each density, rigid molecules with extended chains were packed from random starts, the learned potential PET-MAD-S with D3 relaxed and varied the best of those, and DFT relaxed the lowest few. The free molecule is the lowest of up to four conformers, with its chain extended. A second search on the potential began from the lowest arrangements of the heads and their protons that it had found with ethyl tails.", "known_errors": "This kind of calculation missed our marks against measured monolayers, each of which was compared at its measured density, or else at the one with the lowest energy per molecule. For 33 layers the change of work function was off by 0.5 to 0.6 eV (69 to 87%, by the functional), mostly too negative, which is about as poor as guessing one value. Only 8 of those were measured from a clean face, and there rev-vdW-DF2 was off by 0.4 eV (56%). The tilts of 22 were off by 23° (109%), mostly too large. The thicknesses of 13 were off by 18%, and the densities of 18 by 19%, both mostly too small. The energies are unchecked. A second, harder search of 55 random layers found a packing over 0.1 eV lower for 3 of them, by up to 0.3 eV (16%). It moved their changes of work function, which depend strongly on the packing, by about 0.14 eV (12%) on average, and by up to 1.6 eV. Finer k-points moved 16 layers' energies by at most 0.02 eV (0.3% on average). The layer is a perfect crystal with at most three molecules in its cell, on a perfect face. So small a cell can space the heads unevenly, which overstates a layer's crowding. A real layer has disordered chains, domains and pinholes, and may rebuild the face, as thiolates do on Cu, Ag and Au by binding adatoms. The search started from the stated form of the head, with acidic protons free to move, so another form may be lower. No barrier to forming the layer, or to its falling apart, was calculated. The energies leave out the entropy that a gas loses on binding, and any solvent, so they don't by themselves say which density forms. ", "face": {"name": "bare β-Ga₂O₃(010), rebuilt into ridges", "made": "The slab was cut from the bulk crystal, with 6 planes, of which the lowest 2 are held. Its back is bare and relaxed. A wide search with a learned potential then found this form, in which a quarter of the top plane's Ga, each with two O, have moved on top of the rest, in rows, so that no Ga on that side has only three O. In rev-vdW-DF2, in our DFT code and a larger cell, it's 0.9 eV per nm² lower than the relaxed cut. It keeps the lattice constants of r²SCAN+rVV10, and was relaxed again in each layer's own cell.", "caveat": "A layer may bind the face as it was cut so much more strongly as to undo this form, which the search didn't try."}, "molecule": {"formula": "C₁₂H₂₆O", "smiles": "OCCCCCCCCCCCC", "R": "dodecyl"}, "equation": "R–OH → RO* + H*", "notation": "* marks what is on the face, and a negative energy is downhill from the clean face and the gas. The H* is on one of the face's anions. A tilt is from the face's normal, and the thickness runs from the clean face's highest atom to each molecule's highest, both other than H, and is averaged over the cell's molecules. The change of work function is that of the vacuum level over the face, against that under the slab. It leaves out band bending.", "layers": [{"molecules_per_nm²": 4.37, "area_per_molecule_Å²": 22.9, "molecules_in_the_cell": 3, "k_points": "2×3", "energy_of_the_equation_per_molecule_eV": {"rev-vdW-DF2": -2.36, "r²SCAN+rVV10": -2.57, "optB88-vdW": -2.83, "BEEF-vdW": -1.96}, "energy_per_area_in_rev-vdW-DF2_eV_per_nm²": -10.3, "change_of_work_function_eV": {"rev-vdW-DF2": -1.53, "r²SCAN+rVV10": -1.53, "optB88-vdW": -1.53, "BEEF-vdW": -1.49}, "tilt_of_each_tail_degrees": [39, 40, 41], "thickness_Å": 12.2, "gauche_bonds_within_the_cell's_tails": 0, "each_molecule's_bonds_to_the_face_Å": ["O–Ga 1.87, O–Ga 2.04", "O–Ga 1.86", "O–Ga 1.80"], "packings_relaxed_with_the_potential": 480, "DFT's_other_packings_above_it_eV_per_molecule": [0.11, 0.11, 0.21], "notes_on_the_results": {"doubts": ["One of the face's O has moved by 3.2 Å under the layer, and the values include that change of the face."]}}, {"molecules_per_nm²": 2.91, "area_per_molecule_Å²": 34.4, "molecules_in_the_cell": 2, "k_points": "2×3", "energy_of_the_equation_per_molecule_eV": {"rev-vdW-DF2": -2.42, "r²SCAN+rVV10": -2.67, "optB88-vdW": -2.87, "BEEF-vdW": -2.12}, "energy_per_area_in_rev-vdW-DF2_eV_per_nm²": -7.1, "change_of_work_function_eV": {"rev-vdW-DF2": -1.0, "r²SCAN+rVV10": -0.98, "optB88-vdW": -1.0, "BEEF-vdW": -0.94}, "tilt_of_each_tail_degrees": [55, 55], "thickness_Å": 8.8, "gauche_bonds_within_the_cell's_tails": 0, "each_molecule's_bonds_to_the_face_Å": ["O–Ga 1.82", "O–Ga 1.91, O–Ga 2.02"], "packings_relaxed_with_the_potential": 480, "DFT's_other_packings_above_it_eV_per_molecule": [0.03, 0.04], "notes_on_the_results": {"doubts": ["One of the face's O has moved by 2.7 Å under the layer, and the values include that change of the face."]}}, {"molecules_per_nm²": 1.46, "area_per_molecule_Å²": 68.7, "molecules_in_the_cell": 1, "k_points": "2×3", "energy_of_the_equation_per_molecule_eV": {"rev-vdW-DF2": -2.87, "r²SCAN+rVV10": -3.29, "optB88-vdW": -3.33, "BEEF-vdW": -2.27}, "energy_per_area_in_rev-vdW-DF2_eV_per_nm²": -4.2, "change_of_work_function_eV": {"rev-vdW-DF2": -1.34, "r²SCAN+rVV10": -1.37, "optB88-vdW": -1.34, "BEEF-vdW": -1.31}, "tilt_of_each_tail_degrees": [76], "thickness_Å": 4.1, "gauche_bonds_within_the_cell's_tails": 1, "each_molecule's_bonds_to_the_face_Å": ["O–Ga 1.93, O–Ga 2.01"], "packings_relaxed_with_the_potential": 240, "DFT's_other_packings_above_it_eV_per_molecule": [0.01, 0.47], "notes_on_the_results": {"doubts": ["One of the face's Ga has moved by 1.2 Å under the layer, and the values include that change of the face."]}}], "between_the_densities": {"molecules_per_nm²_with_the_lowest_energy_per_molecule": {"rev-vdW-DF2": 1.46, "r²SCAN+rVV10": 1.46, "optB88-vdW": 1.46, "BEEF-vdW": 1.46}, "one_density_is_within_0.05_eV_of_the_lowest_in_every_method": true, "energy_of_each_added_molecule_eV": {"from 1.46 to 2.91 per nm²": {"rev-vdW-DF2": -2.0, "r²SCAN+rVV10": -2.1, "optB88-vdW": -2.4, "BEEF-vdW": -2.0}, "from 2.91 to 4.37 per nm²": {"rev-vdW-DF2": -2.2, "r²SCAN+rVV10": -2.4, "optB88-vdW": -2.8, "BEEF-vdW": -1.7}}, "note": "An added molecule's energy is a small difference between two layers, which magnifies their errors several times."}, "structure_of_one_layer": {"molecules_per_nm²": 4.37, "cell_Å": [[2.884, 11.854, 0.0], [-5.797, 0.0, 0.0], [0.0, 0.0, 48.0]], "atoms_Å": ["Ga -2.88 7.38 1.37 held", "Ga -0.05 4.48 1.37 held", "Ga 1.46 10.06 1.40 held", "Ga -4.38 1.80 1.40 held", "O -1.26 7.88 1.00 held", "O -1.66 3.98 1.00 held", "O 1.37 8.22 1.04 held", "O -4.30 3.64 1.04 held", "O -4.34 0.07 1.01 held", "O 1.42 11.79 1.01 held", "Ga -1.46 0.98 2.49 held", "Ga -1.47 10.88 2.49 held", "Ga -2.79 4.06 2.47 held", "Ga -0.13 7.80 2.47 held", "O 0.07 2.01 2.72 held", "O -2.99 9.85 2.72 held", "O -2.98 2.07 2.68 held", "O 0.05 9.79 2.68 held", "O 0.10 5.85 2.57 held", "O -3.03 6.01 2.57 held", "Ga -2.93 6.91 4.22", "Ga -0.04 4.90 4.22", "Ga 1.55 9.97 4.20", "Ga -4.48 1.92 4.28", "O -1.31 7.78 4.10", "O -1.69 4.11 4.16", "O 1.31 7.96 4.14", "O -4.25 3.90 4.17", "O -1.43 11.84 4.14", "O -1.49 0.03 4.14", "Ga -1.50 1.04 5.71", "Ga -1.44 10.86 5.71", "Ga -2.86 4.05 5.77", "Ga -0.12 7.82 5.60", "O 0.10 1.96 5.75", "O -3.06 2.08 5.73", "O 0.12 9.80 5.65", "O 0.05 5.92 5.76", "O -2.94 5.98 5.83", "Ga -2.84 7.04 7.34", "Ga 0.07 4.95 7.34", "Ga 1.53 10.04 7.08", "Ga -4.55 1.93 7.34", "O -1.29 8.01 7.19", "O -1.54 4.02 7.28", "O -1.54 11.78 7.29", "Ga -1.83 2.88 8.73", "Ga -3.23 -0.28 8.76", "Ga -1.32 6.00 10.22", "Ga -0.00 8.10 8.60", "O -4.25 3.86 7.26", "O 0.07 6.05 8.89", "O -2.92 6.41 9.12", "O 1.37 8.00 7.20", "O -3.00 9.85 5.69", "O -1.57 0.04 7.27", "O -3.21 1.67 8.79", "O -0.26 1.82 8.66", "O 0.63 9.90 8.71", "O -0.90 8.01 10.22", "O -1.95 4.05 10.18", "C -3.11 3.87 11.06", "C -2.82 2.98 12.25", "C -4.08 2.92 13.13", "C -3.97 2.01 14.36", "C -5.31 1.91 15.10", "C -5.30 1.01 16.33", "C -6.66 0.97 17.04", "C -6.67 0.11 18.31", "C -8.04 0.08 18.99", "C -8.09 -0.78 20.26", "C -9.47 -0.79 20.91", "C -9.54 -1.67 22.16", "H -3.94 3.45 10.46", "H -3.41 4.87 11.42", "H -1.96 3.40 12.81", "H -2.55 1.97 11.90", "H -4.94 2.59 12.52", "H -4.32 3.94 13.47", "H -3.65 1.00 14.05", "H -3.19 2.38 15.04", "H -6.09 1.56 14.40", "H -5.63 2.93 15.40", "H -4.53 1.36 17.04", "H -5.00 -0.01 16.04", "H -6.96 2.00 17.30", "H -7.42 0.59 16.33", "H -6.37 -0.93 18.05", "H -5.91 0.49 19.01", "H -8.80 -0.28 18.27", "H -8.34 1.12 19.25", "H -7.33 -0.41 20.98", "H -7.79 -1.82 20.00", "H -9.75 0.24 21.17", "H -10.22 -1.13 20.17", "H -9.29 -2.72 21.93", "H -10.56 -1.66 22.60", "H -8.84 -1.32 22.94", "O -4.16 -0.88 10.25", "C -4.72 0.06 11.17", "C -6.08 -0.38 11.72", "C -6.03 -1.42 12.84", "C -7.37 -1.52 13.59", "C -7.32 -2.36 14.87", "C -8.65 -2.36 15.63", "C -8.61 -3.14 16.95", "C -9.97 -3.18 17.67", "C -9.97 -4.05 18.93", "C -11.31 -4.08 19.66", "C -11.32 -5.03 20.86", "C -12.65 -5.02 21.62", "H -4.84 1.05 10.68", "H -4.02 0.19 12.02", "H -6.71 -0.74 10.88", "H -6.57 0.53 12.11", "H -5.24 -1.12 13.57", "H -5.74 -2.41 12.45", "H -7.70 -0.50 13.86", "H -8.15 -1.92 12.91", "H -6.52 -1.96 15.53", "H -7.03 -3.40 14.63", "H -9.44 -2.77 14.98", "H -8.94 -1.31 15.84", "H -8.27 -4.17 16.76", "H -7.86 -2.69 17.63", "H -10.28 -2.15 17.93", "H -10.74 -3.57 16.97", "H -9.18 -3.69 19.62", "H -9.68 -5.08 18.66", "H -12.11 -4.38 18.95", "H -11.56 -3.06 20.00", "H -11.11 -6.05 20.51", "H -10.50 -4.76 21.55", "H -12.86 -4.01 22.03", "H -12.65 -5.73 22.46", "H -13.49 -5.29 20.96", "O -1.09 5.76 11.99", "C -0.48 6.71 12.87", "C -0.55 6.12 14.27", "C -1.97 6.01 14.82", "C -2.03 5.17 16.09", "C -3.42 5.11 16.73", "C -3.45 4.23 17.97", "C -4.81 4.21 18.67", "C -4.83 3.35 19.94", "C -6.19 3.32 20.62", "C -6.23 2.47 21.89", "C -7.61 2.40 22.54", "C -7.64 1.54 23.80", "H -1.01 7.68 12.84", "H 0.57 6.91 12.58", "H 0.08 6.72 14.95", "H -0.10 5.11 14.23", "H -2.63 5.57 14.04", "H -2.36 7.03 15.02", "H -1.70 4.14 15.85", "H -1.30 5.56 16.82", "H -4.16 4.74 15.99", "H -3.74 6.14 17.00", "H -2.68 4.57 18.69", "H -3.17 3.19 17.69", "H -5.10 5.25 18.93", "H -5.58 3.85 17.97", "H -4.52 2.32 19.68", "H -4.07 3.73 20.65", "H -6.95 2.95 19.91", "H -6.50 4.36 20.88", "H -5.49 2.86 22.62", "H -5.90 1.44 21.65", "H -7.95 3.43 22.78", "H -8.34 2.01 21.80", "H -7.30 0.51 23.58", "H -8.65 1.48 24.23", "H -6.97 1.95 24.58", "H -0.65 0.95 8.31", "H -1.23 8.90 10.51", "H -3.79 5.98 9.30"]}, "run_times": ["rev-vdW-DF2 relaxation of a molecule in VASP, with the learned potential PET-MAD-S choosing the steps, 2 runs (39 atoms): 307 to 348 s each on 32 vCPUs (AMD EPYC).", "single points of a molecule in VASP, in rev-vdW-DF2, optB88-vdW, BEEF-vdW (39 atoms): 486 s on 32 vCPUs (AMD EPYC).", "single points of a molecule in VASP, in r²SCAN+rVV10 (39 atoms): 448 s on 32 vCPUs (AMD EPYC).", "search over packings with the learned potential PET-MAD-S and D3, 37 runs (78 to 177 atoms): 425 to 2,834 s each on 32 vCPUs (AMD EPYC, Intel Xeon).", "rev-vdW-DF2 relaxation in VASP, with the learned potential PET-MAD-S choosing the steps, 14 runs (60 to 177 atoms): 608 to 4,254 s each on 32 vCPUs (AMD EPYC, Intel Xeon).", "single points in VASP, in rev-vdW-DF2, optB88-vdW, BEEF-vdW, 4 runs (60 to 177 atoms): 947 to 1,624 s each on 32 vCPUs (AMD EPYC, Intel Xeon).", "single points in VASP, in r²SCAN+rVV10, 4 runs (60 to 177 atoms): 2,200 to 8,255 s each on 32 vCPUs (AMD EPYC, Intel Xeon).", "single points in VASP, in rev-vdW-DF2, with spin, 3 runs (99 to 177 atoms): 791 to 1,693 s each on 32 vCPUs (AMD EPYC, Intel Xeon).", "search over packings with the learned potential PET-MAD-S and D3, 19 runs (69 to 99 atoms): 197 to 754 s each on 16 vCPUs (AMD EPYC, Intel Xeon)."]}